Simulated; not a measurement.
{"series": "Pairs of a vacancy of P with a defect on a site of In in zinc-blende InP, at the charge 0", "what_changes": "the partner", "about": "These values are gathered from the members' own records, and the series may have further members that aren't given here. A pair of members is compared in the methods that have both. The methods disagree on it if two put it in opposite orders, each by more than any stated margin, and it's otherwise too close to tell if one is within that margin. Signs are counted likewise. A percentage is null where the mean size is within the margin. Agreement between methods doesn't show that they're right.", "quantities": [{"quantity": "the relaxation volume, in Å³", "methods_and_checks": ["Plane-wave PAW DFT, from supercells' stresses, with each method on its own lattice. Against measurements, and as a share of their mean size, HSE06 missed the volumes of 12 dopants in Si, Ge, GaAs and diamond by 20% on average, the pressure shifts of 16 levels in Si, Ge, GaAs and InP by 19%, and the traceless dipoles of 6 defects in Si and diamond by 26%, with every clear sign right. Most of those levels' shifts are largely the band's own. No other host was checked, and so no oxide or nitride."], "members": [{"member": "Be on a site of In", "HSE06": -28.5, "DD-r²SCAN": -28.8, "r²SCAN": -29.6}, {"member": "Cd on a site of In", "HSE06": -9.9, "DD-r²SCAN": -10.9, "r²SCAN": -11.5}, {"member": "Mg on a site of In", "HSE06": -12.1, "DD-r²SCAN": -12.7, "r²SCAN": -13.1}, {"member": "Si on a site of In", "HSE06": -26.2, "DD-r²SCAN": -26.5, "r²SCAN": -27.0}, {"member": "Sn on a site of In", "HSE06": -13.3, "DD-r²SCAN": -13.8, "r²SCAN": -14.1}, {"member": "a vacancy of In", "HSE06": -1.3, "DD-r²SCAN": -1.9, "r²SCAN": -2.5}], "agreement": {"margin": 0.7, "all methods": {"on_each_member's_sign": {"agree": 6, "disagree": 0}, "on_each_pair's_order": {"agree": 15, "disagree": 0}}, "DD-r²SCAN against HSE06": {"on_each_member's_sign": {"agree": 6, "disagree": 0}, "on_each_pair's_order": {"agree": 15, "disagree": 0}, "mean_difference": -0.55, "mean_absolute_difference_as_percent_of_the_mean_size": 3.6, "mean_absolute_difference_in_changes_between_members_as_percent_of_their_mean_size": 2.4}, "r²SCAN against HSE06": {"on_each_member's_sign": {"agree": 6, "disagree": 0}, "on_each_pair's_order": {"agree": 15, "disagree": 0}, "mean_difference": -1.08, "mean_absolute_difference_as_percent_of_the_mean_size": 7.1, "mean_absolute_difference_in_changes_between_members_as_percent_of_their_mean_size": 2.8}}}]}